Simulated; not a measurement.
{"formula": "RbCaCuH4", "space_group": "P2_1/m", "property": "orbital make-up of the electronic states", "method": {"name": "r²SCAN, with Löwdin's projections of the states", "program": "our DFT code", "known_error": "In our tests on 61 crystals, our DFT code and VASP agreed within 0.05 eV on a centre and 1 point on a share nine times in ten, but another choice of orbitals often changes a share by 10 to 60% of itself, and typically moves a centre by 0.1 eV, or by 0.3 for an early metal's d and 0.7 for a metal's p."}, "notes": ["Our DFT code projects the states on free atoms' orbitals, made orthogonal by Löwdin's method, and our own script averages over energy, so counts and shares are approximate.", "A shell's centre is the mean energy of the middle 80% of its filled states, over all its element's atoms, and its marks are the means around their 10% and 90% points. Its count includes its share of the bonds, so a formally empty shell has one too.", "Energies are from the valence-band top, and states are counted down to −12 eV, or −17 for Rb 4p. A shell may have gaps between its marks, so its centre is a mean and needn't be a level. Weight in a distant band can pull a mark far out, and the centre too.", "The shares of the highest filled and the lowest empty state are means over any states that are degenerate with them. Those within 0.3 eV can differ, since a flatter band nearby can outweigh that state.", "The rest of the states lies in shells that aren't named, such as most elements' outer s, or in no orbital, as between the atoms. At the lowest empty state it is so large that the named shells are a poor description. Most metals' empty p shells aren't projected on, so their neighbours' counts and shares take in part of that weight.", "The empty d shell of Ca is projected on for the shares, and not for the counts.", "The d shell of Ca is wide enough to take in part of the neighbours' states, so its weight in the filled states can be too high.", "These states are calculated without spin–orbit coupling, which would split Rb 4p.", "The remaining notes are on the crystal's structure and ground state.", "The gap in r²SCAN is typically 20 to 30% too narrow, by our tests."], "structure": {"cell": {"a": 5.227, "b": 5.381, "c": 7.696, "beta": 99.03}, "sites": [["Rb", "2e", 0.245, 0.25, 0.4032], ["Ca", "2e", 0.7172, 0.25, 0.9807], ["Cu", "2e", 0.1906, 0.25, 0.8222], ["H", "2e", 0.1881, 0.25, 0.0323], ["H", "2e", 0.9008, 0.25, 0.7156], ["H", "4f", 0.3681, 0.0136, 0.7874]], "relaxed_in": "r²SCAN", "starting_structure": "a guess, made by putting other elements into another crystal's structure, and relaxing or resizing it with learned potentials"}, "values": {"filled_shells": {"Rb 4p": {"electrons_per_atom": 6.0, "centre_eV": -11.16, "lower_mark_eV": -11.4, "upper_mark_eV": -11.0}, "Cu 3d": {"electrons_per_atom": 9.8, "centre_eV": -1.77, "lower_mark_eV": -3.5, "upper_mark_eV": -0.4}, "H 1s": {"electrons_per_atom": 1.5, "centre_eV": -2.85, "lower_mark_eV": -5.2, "upper_mark_eV": -0.3}}, "shares_within_0.3_eV_of_the_valence_band_top_percent": {"Cu 3d": 49, "H 1s": 35, "Ca 3d": 11, "the rest": 6}, "shares_within_0.3_eV_of_the_conduction_band_bottom_percent": {"Ca 3d": 54, "Cu 3d": 3, "H 1s": 3, "the rest": 39}, "shares_of_the_highest_filled_state_percent": {"Cu 3d": 47, "H 1s": 38, "Ca 3d": 10, "the rest": 5}, "shares_of_the_lowest_empty_state_percent": {"Ca 3d": 52, "Cu 3d": 3, "H 1s": 1, "the rest": 43}}, "ground_state": {"method": "r²SCAN", "program": "our DFT code", "energy_above_hull_meV_per_atom": 0, "magnetic_order": "none"}, "notes_on_the_results": {"notes": ["The highest energy at which Rb 4p holds most of the states is −10.98 eV, and the next band begins 4.65 eV above that."]}, "run_times": {"this_property": ["Our DFT code, r²SCAN single point with density of states, 2 runs (14 atoms, 100 k-points, 968-point k-mesh for the density of states): 21 to 40 s each on 16 vCPUs (Intel Xeon).", "Of these, the runs added for the analysis of the shells (methods run: r²SCAN) used 5.6 vCPU-minutes.", "Of these, the runs added for the analysis of the band edges (methods run: r²SCAN) used 11 vCPU-minutes.", "A calculation may also rest on runs that weren't added for it."]}}